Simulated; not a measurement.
{"reaction": "TaI5 + SiH2Cl2 → Ta(SiHCl2)I4 + HI", "what": "Silylation in the gas: the SiHCl2 of SiH2Cl2 takes the place of I on Ta, and that leaves with its H.", "about": "One reaction of two uncharged molecules in the gas. The first is a precursor for atomic layer or chemical vapour deposition, a fragment of one or the product of its earlier exchanges, and the other a co-reactant, etchant, by-product or radical that it may meet. Such reactions run where doses overlap, and are only analogues of those on a surface. The reaction was listed by rule, so the same pair may react faster in another way, and its molecules may never have been made. Each is taken as a monomer, though some, such as BH3 and many of Al's, dimerise. Formulas show which atoms are joined, and no multiple bonds.", "method": {"program": "PySCF 2.15.1, in Gaussian basis sets with density fitting. Elements beyond Kr have scalar-relativistic core potentials, and lighter ones no relativity.", "search": "The learned potential OrbMol-v2 searched each molecule's shapes, conformers and spins. It sought the path from random guesses with the bonds half made, and by drawing the free molecules together, and followed each saddle down on both sides. Isomers of one complex are taken to interconvert freely.", "structures": "The lowest few forms of each molecule and the lowest path's saddles were relaxed in ωB97X-D3(BJ), in def2-TZVP with def2-SVP on C and H. So were that path's intermediates, and the reactants' complex and the deepest one where the potential binds them by over 34 kJ/mol, in one whole spin. That functional also gave the harmonic vibrations (by finite differences), the dipoles, the Mayer bond orders and the Hirshfeld charges, whose free atoms are spherical, spin-restricted Hartree–Fock ones.", "energies": "Single points on those structures in def2-TZVPD, with no counterpoise correction. ωB97M-V is the main method, and each molecule has the spin that is lowest in it. Open shells are unrestricted, and so is a singlet saddle, pair's complex or molecule with a partly filled d shell, where ωB97X-D3(BJ) finds that lower. Those states were tested for stability only in that functional, from which the others start. The d⁰ molecules of Cr, Ru and Os were tested too, unless a doubt says otherwise, but are taken as open shells only where all four functionals prefer that by 8 kJ/mol or more, since exact exchange favours it. Other singlet molecules are restricted and untested. r²SCAN has no exact exchange, and usually puts barriers too low. Spin–orbit coupling is left out, but for the levels of free O, OH and halogen atoms, which are from separate first-order PBE0 runs in our DFT code.", "CCSD(T)": "On restricted Hartree–Fock orbitals with a frozen core, in def2-TZVPP, plus MP2's change on going to def2-QZVPP. It isn't extrapolated to a complete basis. Transition metals' outer s and p shells, and the d shells of Ga to Br and In to I, are correlated in these valence bases with no counterpoise correction, which overbinds their saddles and complexes (by up to 26 kJ/mol, or 39%, in a few tests in MP2).", "thermal_terms": "Ideal gases at 1 bar, of rigid rotors with unscaled harmonic vibrations, each in one conformer. The entropy of modes under about 100 cm⁻¹ is damped by Grimme's formula. All the methods share these terms.", "rates": "Transition-state theory from the free reactants over each saddle, with Eckart's tunnelling. That is in series with their meeting, as hard spheres 5 Å across, and with the products' parting, by detailed balance with such a meeting (or for a single product, with its falling apart at kT/h). They're forward rates, in the limit of high pressure, with any complex in a steady state. An error of 10 kJ/mol changes one eightfold at 300 °C. The shared entropies' error can be tenfold too, and isn't in the spread."}, "known_errors": ["Against measurements on small molecules, ωB97M-V missed three of our five marks. Its reaction enthalpies are off by 7 kJ/mol on average (8%) in 27 cases with no transition metal, which passed, and by 20 (24%) in 14 with one, which missed. Its 16 rates of abstraction are off threefold on average, which passed. Its 12 other rates are off twentyfold, and their changes between like cases by 106%, which missed. The worst are its only two of transition metals: Ti(NMe2)4 with NH3 is ten million times too slow, for no known reason, and Fe(CO)4 with H2, which changes spin, 20,000 times too fast. Its 20 activation energies are off by 7 kJ/mol (42%), which missed. In that order CCSD(T), which lacks that Ti case, is off by 6%, 16%, elevenfold, eightfold and 21%. Four more cases have no calculated rate. Nearly all the rates are of silanes and germanes, and none is of Mo, W, Ru, Rh or Ir, nor of an exchange between centres, a silylation, an addition to an oxo or a transfer of O.", "In 47 random cases with a rate, most of them small, a separate search from other random starts gave one over ten times higher in 1 (2%), by 300,000 times, and over ten times lower in 2.", "DFT refines only the potential's lowest saddle for a stage, unless that fails. "], "molecules": {"TaI5": {"spin": "singlet", "reacting_bonds": ["Ta–I 2.61 Å, order 1.26"], "charges_e": ["Ta +0.34"], "dipole_D": 0.01, "symmetry_number": 6}, "SiH2Cl2": {"spin": "singlet", "reacting_bonds": ["H–Si 1.47 Å, order 0.94"], "dipole_D": 1.23, "symmetry_number": 2}, "Ta(SiHCl2)I4": {"spin": "singlet", "reacting_bonds": ["Ta–Si 2.56 Å, order 0.86"], "charges_e": ["Ta +0.26"], "dipole_D": 0.96, "symmetry_number": 1}, "HI": {"spin": "singlet", "reacting_bonds": ["H–I 1.61 Å, order 0.99"], "dipole_D": 0.51, "symmetry_number": 1}}, "reaction_enthalpy_at_298_K_kJ_mol": {"ωB97M-V": 83.1, "PW6B95-D3(BJ)": 84.3, "PBE0-D3(BJ)": 85.3, "r²SCAN-D4": 98.0, "CCSD(T)": 94.0, "range": "14.9 kJ/mol, 17% of their mean size", "signs": "agree"}, "of_which_zero_point_kJ_mol": -6.7, "reaction_entropy_at_298_K_J_mol_K": -12.9, "ωB97M-V_reaction_free_energy_at_1_bar_kJ_mol": {"100 °C": 88.2, "200 °C": 89.7, "300 °C": 91.1, "400 °C": 92.5}, "paths": [{"whole_spin": "singlet", "tries": 192, "path": "The lowest found. A lower one may exist.", "stages": [{"saddle_between": "the reactants' complex and the products' complex, by descents in DFT", "imaginary_mode_cm-1": "67i", "enthalpy_over_the_free_reactants_at_298_K_kJ_mol": {"ωB97M-V": 106.4, "PW6B95-D3(BJ)": 87.0, "PBE0-D3(BJ)": 86.2, "r²SCAN-D4": 103.9, "range": "20.2 kJ/mol, 21% of their mean size", "signs": "agree"}, "of_which_zero_point_kJ_mol": -3.3, "entropy_at_298_K_J_mol_K": -180.8, "parting": ["Ta–I 3.47 Å, order 0.36", "H–Si 1.93 Å, order 0.14"], "forming": ["Ta–Si 2.65 Å, order 0.76", "H–I 1.71 Å, order 0.66"], "other_bonds_between_the_two": ["Ta–Cl 3.00 Å, order 0.24"], "charge_on_the_first_reactants_atoms_e": 0.04, "structure_Å": "Ta 0.00 0.00 0.00; I 1.03 0.61 2.31; I -1.80 -1.13 -2.74; I -1.83 -1.56 0.99; I -1.50 2.14 -0.34; I 1.71 -1.83 -0.75; Cl 2.02 0.20 -3.67; Si 0.92 1.12 -2.22; H -0.49 -0.20 -2.16; H 0.23 2.21 -2.91; Cl 2.19 1.90 -0.78"}]}], "rates": {"°C": [100, 200, 300, 400], "log10_rate_constant_cm3_per_molecule_and_s": {"ωB97M-V": [-30.9, -27.6, -25.5, -24.0], "PW6B95-D3(BJ)": [-28.1, -25.5, -23.7, -22.5], "PBE0-D3(BJ)": [-28.0, -25.4, -23.6, -22.4], "r²SCAN-D4": [-30.5, -27.4, -25.3, -23.8], "range": [2.9, 2.2, 1.9, 1.6]}, "ωB97M-V_log10_chance_per_collision": [-21.2, -18.0, -15.9, -14.5], "ωB97M-V_limited_at_300_°C_by": "a saddle", "ωB97M-V_tunnelling_factor_at_the_highest_saddle": [1.0, 1.0, 1.0, 1.0]}, "notes_on_the_results": {"doubts": ["In the product an atom bridges the metal and a Si (Si–Cl 2.11 Å, order 0.95), which its formula doesn't show."]}, "run_times": ["search over shapes, conformers and spins, with the learned potential OrbMol-v2, 4 runs (2 to 9 atoms): 7 to 31 s each on 4 vCPUs (AMD EPYC, Intel Xeon).", "ωB97X-D3(BJ) relaxations and vibrations, and single points in four functionals, in PySCF (6 atoms): 1,069 s on 8 vCPUs (AMD EPYC).", "ωB97X-D3(BJ) relaxations and vibrations, and single points in four functionals, in PySCF, 2 runs (2 to 5 atoms): 11 to 66 s each on 4 vCPUs (AMD EPYC).", "ωB97X-D3(BJ) relaxations and vibrations, and single points in four functionals, in PySCF (9 atoms): 2,521 s on 16 vCPUs (AMD EPYC).", "search for a reaction's path, with the learned potential OrbMol-v2, 2 runs (11 atoms): 238 to 377 s each on 16 vCPUs (AMD EPYC).", "ωB97X-D3(BJ) saddle search and vibrations, and single points in four functionals, in PySCF (11 atoms): 12,935 s on 16 vCPUs (AMD EPYC).", "CCSD(T) in a triple-zeta basis, and MP2 in that and a quadruple-zeta one, in PySCF, 2 runs (6 to 9 atoms): 3,998 to 10,910 s each on 32 vCPUs (AMD EPYC).", "CCSD(T) in a triple-zeta basis, and MP2 in that and a quadruple-zeta one, in PySCF, 2 runs (2 to 5 atoms): 5 to 63 s each on 4 vCPUs (AMD EPYC)."]}